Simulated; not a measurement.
{"reaction": "WCp2 + CH3OH → WH(CH3O)Cp2", "what": "Oxidative addition in the gas: the metal inserts into the O–H bond of CH3OH.", "abbreviations": {"Cp": "cyclopentadienyl, C5H5"}, "about": "One reaction of two uncharged molecules in the gas. The first is a precursor for atomic layer or chemical vapour deposition, a fragment of one or the product of its earlier exchanges, and the other a co-reactant, etchant, by-product or radical that it may meet. Such reactions run where doses overlap, and are only analogues of those on a surface. The reaction was listed by rule, so the same pair may react faster in another way, and its molecules may never have been made. Each is taken as a monomer, though some, such as BH3 and many of Al's, dimerise. Formulas show which atoms are joined, and no multiple bonds.", "method": {"program": "PySCF 2.15.1, in Gaussian basis sets with density fitting. Elements beyond Kr have scalar-relativistic core potentials, and lighter ones no relativity.", "search": "The learned potential OrbMol-v2 searched each molecule's shapes, conformers and spins. It sought the path from random guesses with the bonds half made, and by drawing the free molecules together, and followed each saddle down on both sides. Isomers of one complex are taken to interconvert freely.", "structures": "The lowest few forms of each molecule and the lowest path's saddles were relaxed in ωB97X-D3(BJ), in def2-TZVP with def2-SVP on C and H. So were that path's intermediates, and the reactants' complex and the deepest one where the potential binds them by over 34 kJ/mol, in one whole spin. That functional also gave the harmonic vibrations (by finite differences), the dipoles, the Mayer bond orders and the Hirshfeld charges, whose free atoms are spherical, spin-restricted Hartree–Fock ones.", "energies": "Single points on those structures in def2-TZVPD, with no counterpoise correction. ωB97M-V is the main method, and each molecule has the spin that is lowest in it. Open shells are unrestricted, and so is a singlet saddle, pair's complex or molecule with a partly filled d shell, where ωB97X-D3(BJ) finds that lower. Those states were tested for stability only in that functional, from which the others start. The d⁰ molecules of Cr, Ru and Os were tested too, unless a doubt says otherwise, but are taken as open shells only where all four functionals prefer that by 8 kJ/mol or more, since exact exchange favours it. Other singlet molecules are restricted and untested. r²SCAN has no exact exchange, and usually puts barriers too low. Spin–orbit coupling is left out, but for the levels of free O, OH and halogen atoms, which are from separate first-order PBE0 runs in our DFT code.", "thermal_terms": "Ideal gases at 1 bar, of rigid rotors with unscaled harmonic vibrations, each in one conformer. The entropy of modes under about 100 cm⁻¹ is damped by Grimme's formula. All the methods share these terms.", "rates": "Transition-state theory from the free reactants over each saddle, with Eckart's tunnelling. That is in series with their meeting, as hard spheres 5 Å across, and with the products' parting, by detailed balance with such a meeting (or for a single product, with its falling apart at kT/h). They're forward rates, in the limit of high pressure, with any complex in a steady state. An error of 10 kJ/mol changes one eightfold at 300 °C. The shared entropies' error can be tenfold too, and isn't in the spread."}, "known_errors": ["Against measurements on small molecules, ωB97M-V missed three of our five marks. Its reaction enthalpies are off by 7 kJ/mol on average (8%) in 27 cases with no transition metal, which passed, and by 20 (24%) in 14 with one, which missed. Its 16 rates of abstraction are off threefold on average, which passed. Its 12 other rates are off twentyfold, and their changes between like cases by 106%, which missed. The worst are its only two of transition metals: Ti(NMe2)4 with NH3 is ten million times too slow, for no known reason, and Fe(CO)4 with H2, which changes spin, 20,000 times too fast. Its 20 activation energies are off by 7 kJ/mol (42%), which missed. In that order CCSD(T), which lacks that Ti case, is off by 6%, 16%, elevenfold, eightfold and 21%. Four more cases have no calculated rate. Nearly all the rates are of silanes and germanes, and none is of Mo, W, Ru, Rh or Ir, nor of an exchange between centres, a silylation, an addition to an oxo or a transfer of O.", "In 47 random cases with a rate, most of them small, a separate search from other random starts gave one over ten times higher in 1 (2%), by 300,000 times, and over ten times lower in 2.", "DFT refines only the potential's lowest saddle for a stage, unless that fails. "], "molecules": {"WCp2": {"spin": "triplet", "other_spins_over_it_kJ_mol": {"singlet, as one determinant that mixes spins (⟨S²⟩ is 0.99 in ωB97M-V), so the pure spin's gap can be twice this": {"ωB97M-V": 17.7, "PW6B95-D3(BJ)": 16.2, "PBE0-D3(BJ)": 18.0, "r²SCAN-D4": 18.8}}, "charges_e": ["W +0.20"], "dipole_D": 0.37, "symmetry_number": 10}, "CH3OH": {"spin": "singlet", "reacting_bonds": ["O–H 0.96 Å, order 0.98"], "charges_e": ["O -0.26"], "dipole_D": 1.78, "symmetry_number": 1}, "WH(CH3O)Cp2": {"spin": "singlet", "reacting_bonds": ["W–O 2.03 Å, order 0.84", "W–H 1.69 Å, order 0.90"], "charges_e": ["W +0.33"], "dipole_D": 2.31, "symmetry_number": 1}}, "the_parted_bond_in_the_product": "O–H 2.48 Å, order 0.00", "reaction_enthalpy_at_298_K_kJ_mol": {"ωB97M-V": -148.9, "PW6B95-D3(BJ)": -158.4, "PBE0-D3(BJ)": -147.7, "r²SCAN-D4": -164.3, "range": "16.6 kJ/mol, 11% of their mean size", "signs": "agree"}, "of_which_zero_point_kJ_mol": 6.1, "reaction_entropy_at_298_K_J_mol_K": -186.9, "ωB97M-V_reaction_free_energy_at_1_bar_kJ_mol": {"100 °C": -79.2, "200 °C": -60.8, "300 °C": -42.5, "400 °C": -24.4}, "paths": [{"whole_spin": "singlet", "tries": 208, "path": "The lowest found. A lower one may exist.", "stages": [{"saddle_between": "the reactants' complex and the product, by descents on the potential, whose saddle is like this one", "imaginary_mode_cm-1": "1329i", "enthalpy_over_the_free_reactants_at_298_K_kJ_mol": {"ωB97M-V": 24.1, "PW6B95-D3(BJ)": 7.7, "PBE0-D3(BJ)": 16.3, "r²SCAN-D4": 2.9, "range": "21.2 kJ/mol, 166% of their mean size", "signs": "agree"}, "of_which_zero_point_kJ_mol": -0.5, "entropy_at_298_K_J_mol_K": -180.8, "parting": ["O–H 1.24 Å, order 0.43"], "forming": ["W–O 2.23 Å, order 0.39", "W–H 1.82 Å, order 0.44"], "charge_on_the_first_reactants_atoms_e": 0.08, "structure_Å": "W 0.00 0.00 0.00; C -0.24 -2.28 -0.13; H 0.00 -2.92 -0.98; C 0.66 -1.90 0.92; H 1.70 -2.22 1.01; C -0.10 -1.16 1.89; H 0.27 -0.79 2.84; C -1.46 -1.05 1.44; H -2.30 -0.61 1.97; C -1.52 -1.75 0.21; H -2.41 -1.82 -0.41; C 1.65 1.31 -0.92; H 2.18 1.12 -1.86; C 0.51 2.14 -0.74; H -0.07 2.57 -1.56; C 0.15 2.21 0.63; H -0.63 2.82 1.07; C 1.12 1.40 1.33; H 1.18 1.28 2.41; C 2.04 0.83 0.37; H 2.91 0.23 0.60; C -1.94 -0.57 -2.60; H -2.92 -0.52 -2.09; H -2.08 -0.22 -3.65; H -1.62 -1.62 -2.63; O -1.00 0.26 -1.98; H 0.07 -0.34 -1.79"}]}, {"whole_spin": "triplet", "tries": 160, "path": "The lowest found. A lower one may exist.", "stages": [{"imaginary_mode_cm-1": "910i", "enthalpy_over_the_free_reactants_at_298_K_kJ_mol": {"ωB97M-V": 116.7, "PW6B95-D3(BJ)": 100.0, "PBE0-D3(BJ)": 102.7, "r²SCAN-D4": 77.7, "range": "39.0 kJ/mol, 39% of their mean size", "signs": "agree"}, "of_which_zero_point_kJ_mol": -6.7, "entropy_at_298_K_J_mol_K": -151.2, "parting": ["O–H 1.59 Å, order 0.21"], "forming": ["W–O 2.73 Å, order 0.30", "W–H 1.74 Å, order 0.67"], "charge_on_the_first_reactants_atoms_e": 0.33, "spin_on_them": 1.59, "structure_Å": "W 0.00 0.00 0.00; C -1.66 -1.42 0.85; H -2.55 -1.06 1.37; C -1.56 -1.66 -0.55; H -2.35 -1.50 -1.28; C -0.24 -2.12 -0.82; H 0.15 -2.40 -1.80; C 0.48 -2.16 0.42; H 1.51 -2.51 0.55; C -0.40 -1.73 1.45; H -0.17 -1.64 2.51; C 1.48 1.70 0.44; H 1.79 1.89 1.47; C 2.07 0.78 -0.48; H 2.96 0.18 -0.31; C 1.30 0.82 -1.69; H 1.49 0.25 -2.60; C 0.25 1.77 -1.51; H -0.52 2.03 -2.24; C 0.36 2.30 -0.20; H -0.31 3.03 0.27; C -1.70 0.88 3.14; H -1.58 -0.16 3.51; H -1.72 1.53 4.04; H -2.71 0.95 2.68; O -0.67 1.30 2.31; H -1.19 0.94 0.85"}]}], "rates": {"whole_spin": "singlet", "°C": [100, 200, 300, 400], "log10_rate_constant_cm3_per_molecule_and_s": {"ωB97M-V": [-18.7, -17.9, -17.3, -16.9], "PW6B95-D3(BJ)": [-16.5, -16.2, -15.9, -15.6], "PBE0-D3(BJ)": [-17.6, -17.1, -16.6, -16.3], "r²SCAN-D4": [-15.9, -15.7, -15.5, -15.3], "range": [2.8, 2.2, 1.8, 1.6]}, "ωB97M-V_log10_chance_per_collision": [-9.3, -8.6, -8.0, -7.6], "ωB97M-V_limited_at_300_°C_by": "a saddle", "ωB97M-V_tunnelling_factor_at_the_highest_saddle": [3.2, 2.0, 1.6, 1.4]}, "doubts": ["A single product has to lose its energy in collisions, so at a reactor's low pressure the rate can be far lower, or the product may fall apart in another way.", "An open 5d shell has strong spin–orbit coupling, which is left out, and can move these energies by tens of kJ/mol.", "Some of these results are doubtful; see the notes after them."], "notes_on_the_results": {"doubts": ["The rate is the singlet path's, which the reactants in their lowest spins can reach only by a change of spin. That crossing wasn't calculated, and can make it far slower.", "The triplet path, which the reactants enter with no crossing, gives a log10 rate constant of -24.5 at 300 °C in ωB97M-V, which is what would remain if they never crossed on the way in."]}, "run_times": ["search over shapes, conformers and spins, with the learned potential OrbMol-v2, 2 runs (6 to 21 atoms): 12 to 312 s each on 4 vCPUs (AMD EPYC).", "ωB97X-D3(BJ) relaxations and vibrations, and single points in four functionals, in PySCF (21 atoms): 5,001 s on 8 vCPUs (AMD EPYC).", "ωB97X-D3(BJ) relaxations and vibrations, and single points in four functionals, in PySCF (6 atoms): 31 s on 4 vCPUs (AMD EPYC).", "search over shapes, conformers and spins, with the learned potential OrbMol-v2 (27 atoms): 269 s on 16 vCPUs (AMD EPYC).", "ωB97X-D3(BJ) relaxations and vibrations, and single points in four functionals, in PySCF (27 atoms): 4,128 s on 16 vCPUs (AMD EPYC).", "search for a reaction's path, with the learned potential OrbMol-v2, 4 runs (27 atoms): 1,017 to 1,397 s each on 16 vCPUs (AMD EPYC, Intel Xeon).", "ωB97X-D3(BJ) saddle search and vibrations, and single points in four functionals, in PySCF, 2 runs (27 atoms): 2,158 to 3,571 s each on 16 vCPUs (AMD EPYC)."]}